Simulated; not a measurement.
{"property": "segregation of a dopant, solute or vacancy to a planar fault", "host": "GaN", "host_structure": "wurtzite", "fault": "I1 stacking fault on (0 0 0 1)", "guest": "interstitial Cu, at a charge of +1", "series": ["Interstitials at the I1 stacking fault on (0 0 0 1) in wurtzite GaN"], "definition": "A segregation energy is that of the cell with the guest at a site, less that with it at the reference, 10.0 Å from the fault's middle. A negative one means that the fault binds the guest. The cell has a uniform background of opposite charge, and no free carriers. The record is for this charge alone, which needn't be the stable one. The fault is polar: in r²SCAN an electron's potential energy steps by −0.092 eV across it, as the height rises towards the cation face. So a positive guest lies 0.092 eV higher anywhere above the fault, until free carriers screen the step. Its energies are shifted to count from the crystal on the other side, with the repeated cell's own field taken out. Every method takes r²SCAN's step, so they agree more than they otherwise would.", "method": "r²SCAN, with plane waves and PAW, in a fixed periodic cell of 216 sites, in which the faults lie 23 Å apart and the guest 11.0 Å from its images. The learned potential PET-MAD, which knows no charge, relaxed 30 starts, in the empty spheres and bonds near the fault and far from it. r²SCAN relaxed every atom from 19 starts, among them the potential's lowest forms, shaken and without symmetry. The plane waves faded out smoothly about a cutoff of 510 eV, with Gaussian smearing of 0.01 eV, and energies are taken to zero width. The k-mesh was 2×2×1, shifted off Γ. The DFT code's search for lower electronic states ran on each final structure, and included magnetic ones. HSE06 and PBEsol repeated the main sites as single points on r²SCAN's structures, at 480 and 480 eV. The structures were scaled by 1.000 for PBEsol, which brings the pure host to that functional's own volume. There is no spin–orbit coupling, and no vibration or temperature. Neighbours are listed out to 2.37 Å, or to 1.22 times the nearest one's distance if that is more.", "known_errors": "No segregation energy has been checked against a measurement. Wider or longer cells moved ten guests' energies by 0.003 eV (3%) on average, and at most by 0.019. A search with about three times the starts, and harder shakes, changed one of 32 cases drawn at random by over 0.01 eV: an interstitial H, by 0.08. None of those guests had a lone pair.", "segregation_energy_on_the_lowest_site_found_in_the_fault's_own_layers_eV": {"r2SCAN": -0.09, "HSE06": -0.104, "PBEsol": -0.084}, "agreement": "The methods agree on the sign. They span 0.02, or 22% of their mean size.", "sites": [{"height_ang": -0.28, "segregation_energy_eV": {"r2SCAN": 1.28}, "r2SCAN": {"neighbours_ang": "1 Ga at 2.155, 3 Ga at 2.186, 3 N at 2.240, 3 N at 2.298", "bader_charge_e": 0.5, "gap_on_a_mesh_that_misses_the_band_edges_eV": 2.53}}, {"height_ang": 0.31, "segregation_energy_eV": {"r2SCAN": -0.09, "HSE06": -0.104, "PBEsol": -0.084}, "r2SCAN": {"neighbours_ang": "1 N at 2.006, 3 N at 2.018, 3 Ga at 2.385, 3 Ga at 2.392", "bader_charge_e": 0.45, "gap_on_a_mesh_that_misses_the_band_edges_eV": 2.82}}, {"height_ang": -2.21, "segregation_energy_eV": {"r2SCAN": 0.007}, "r2SCAN": {"neighbours_ang": "3 N at 1.990, 3 Ga at 2.361, 3 Ga at 2.403", "bader_charge_e": 0.46, "gap_on_a_mesh_that_misses_the_band_edges_eV": 2.85}}, {"height_ang": 2.97, "segregation_energy_eV": {"r2SCAN": 0.095}, "r2SCAN": {"neighbours_ang": "3 N at 1.990, 3 Ga at 2.365, 3 Ga at 2.399", "bader_charge_e": 0.46, "gap_on_a_mesh_that_misses_the_band_edges_eV": 2.83}}, {"height_ang": -4.81, "segregation_energy_eV": {"r2SCAN": -0.001}, "r2SCAN": {"neighbours_ang": "3 N at 1.990, 3 Ga at 2.365, 3 Ga at 2.400", "bader_charge_e": 0.46, "gap_on_a_mesh_that_misses_the_band_edges_eV": 2.87}}, {"height_ang": -10.0, "role": "the reference", "stands_at_eV": 0.0, "r2SCAN": {"neighbours_ang": "3 N at 1.991, 3 Ga at 2.365, 3 Ga at 2.399", "bader_charge_e": 0.46, "gap_on_a_mesh_that_misses_the_band_edges_eV": 2.89}}, {"height_ang": -10.54, "segregation_energy_eV": {"r2SCAN": 0.666}, "r2SCAN": {"neighbours_ang": "1 N at 1.790, 1 N at 1.852, 1 Ga at 2.140, 1 Ga at 2.289", "bader_charge_e": 0.43, "gap_on_a_mesh_that_misses_the_band_edges_eV": 2.92}}, {"height_ang": 10.75, "segregation_energy_eV": {"r2SCAN": 0.093}, "r2SCAN": {"neighbours_ang": "3 N at 1.990, 3 Ga at 2.364, 3 Ga at 2.400", "bader_charge_e": 0.46, "gap_on_a_mesh_that_misses_the_band_edges_eV": 2.88}}], "clean_fault_r2SCAN": {"energy_mJ_per_m2": 25.0, "expansion_along_the_normal_ang": 0.005, "volume_for_each_site_ang3": 11.38}, "perfect_crystal_r2SCAN": {"space_group": "P6_3mc (186)", "unstrained_cell_to_which_the_indices_refer": {"a_ang": 3.184, "b_ang": 3.184, "c_ang": 5.184, "alpha": 90.0, "beta": 90.0, "gamma": 120.0}, "bulk_modulus_at_fixed_shape_and_sites_GPa": 197, "unstrained_gap_eV": 2.37}, "structures_r2SCAN": {"about": "The atoms are those nearest the guest, in Å from it, with z along the fault's normal.", "cell_ang": [[9.551, -5.514, 0.0], [0.0, 11.029, 0.0], [-1.592, 0.919, 23.334]], "at_a_height_of_0.31_ang": ["Cu 0.000 0.000 0.000", "N 0.000 0.000 -2.006", "N 0.000 -1.896 0.690", "N 1.642 0.948 0.690", "N -1.642 0.948 0.690", "Ga 0.000 -1.944 -1.381", "Ga 1.684 0.972 -1.381", "Ga -1.684 0.972 -1.381", "Ga -1.683 -0.972 1.393", "Ga 1.684 -0.972 1.393", "Ga 0.000 1.944 1.393"], "at_the_reference": ["Cu 0.000 0.000 0.000", "N 0.000 1.895 0.609", "N -1.641 -0.949 0.609", "N 1.641 -0.949 0.609", "Ga -1.696 0.978 1.326", "Ga 1.696 0.978 1.326", "Ga 0.000 -1.959 1.326", "Ga 0.000 1.915 -1.445", "Ga 1.659 -0.959 -1.444", "Ga -1.659 -0.959 -1.445", "N 1.600 0.923 -2.015", "N -1.601 0.923 -2.015", "N 0.000 -1.849 -2.015"]}, "run_times": ["r²SCAN relaxation of the perfect crystal, in the DFT code (4 atoms): 12 s on 8 vCPUs (AMD EPYC).", "r²SCAN relaxation of a fault, with single points of it and of the perfect crystal, in the DFT code, 2 runs (18 to 38 atoms): 34 to 127 s each on 16 vCPUs (AMD EPYC).", "a search of a guest's sites and forms on the learned potential PET-MAD (216 atoms): 320 s on 16 vCPUs (AMD EPYC).", "r²SCAN runs of the wide cell without a guest, in the DFT code, 2 runs (216 atoms): 30 to 105 s each on 16 vCPUs (AMD EPYC, Intel Xeon).", "r²SCAN relaxation and single point of a guest at one site, in the DFT code, 19 runs (217 atoms): 406 to 3,129 s each on 16 vCPUs (AMD EPYC, Intel Xeon).", "HSE06 single points on r²SCAN's structures, in the DFT code (217 atoms): 2,746 s on 32 vCPUs (AMD EPYC 9755).", "PBEsol search for the perfect crystal's volume, in the DFT code (4 atoms): 4 s on 8 vCPUs (AMD EPYC).", "PBEsol single points on r²SCAN's structures, in the DFT code, 2 runs (217 atoms): 339 to 379 s each on 16 vCPUs (AMD EPYC 9755, Intel Xeon Platinum 8488C)."]}